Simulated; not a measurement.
{"series": "Adsorption of NH3 on hexagonal La₂O₃(0001)", "what_changes": "how the surface is ended", "about": "These values are gathered from the members' own records, and the series may have further members that aren't given here. A pair of members is compared in the methods that have both. The methods disagree on it if two put it in opposite orders, each by more than any stated margin, and it's otherwise too close to tell if one is within that margin. Signs are counted likewise. A percentage is null where the mean size is within the margin. Agreement between methods doesn't show that they're right.", "quantities": [{"quantity": "adsorption energy, in eV", "methods_and_checks": ["Plane-wave PAW DFT, with one adsorbate in a periodic slab's cell. A learned potential proposed the poses, r²SCAN+rVV10 relaxed the best, and the other functionals took its lowest structure, which they relaxed again on metals and left as it was elsewhere, so another form may be lower in them. Each value is for the lowest structure found in which the adsorbate stays whole, counted from the clean slab and the free adsorbate, and is negative for binding. A member that reacted in every start, or in effect in its lowest structure, is missing. Reactions weren't searched for and no barrier was calculated, so a member with no remark on a lower product may be only metastable too. Members can also differ in their cell, as each one's coverage shows, and unlike surfaces in their slab's thickness and in how fully they're ended."], "members": [{"member": "bare hexagonal La₂O₃(0001)", "note": "0.8 per nm²; N bonded to the surface's La at 2.71 Å", "r²SCAN+rVV10": -0.68, "rev-vdW-DF2": -0.62, "RPBE-D3": -0.56, "HSE06-D3": -0.7, "ωB97M-V": -0.69}, {"member": "fluorinated hexagonal La₂O₃(0001), with 15.0 F per nm²", "note": "0.8 per nm²; N bonded to the surface's La at 2.67 Å; counted from a metastable form of the clean slab; its class is unchecked against measurements", "r²SCAN+rVV10": -0.93, "rev-vdW-DF2": -0.85, "RPBE-D3": -0.79, "HSE06-D3": -0.92, "ωB97M-V": -0.93}, {"member": "hydroxylated hexagonal La₂O₃(0001), with 10.0 OH per nm²", "note": "0.8 per nm²; N bonded to the surface's La at 2.77 Å, hydrogen-bonded, with 1 La–O bond of the slab opened; counted from a metastable form of the clean slab; its class is unchecked against measurements", "r²SCAN+rVV10": -0.69, "rev-vdW-DF2": -0.59, "RPBE-D3": -0.59, "HSE06-D3": -0.7, "ωB97M-V": -0.64}], "agreement": {"margin": 0.05, "all methods": {"on_each_member's_sign": {"agree": 3, "disagree": 0}, "on_each_pair's_order": {"agree": 2, "disagree": 0, "too_close_to_tell": 1}}, "rev-vdW-DF2 against r²SCAN+rVV10": {"on_each_member's_sign": {"agree": 3, "disagree": 0}, "on_each_pair's_order": {"agree": 2, "disagree": 0, "too_close_to_tell": 1}, "mean_difference": 0.08, "mean_absolute_difference_as_percent_of_the_mean_size": 10.4, "mean_absolute_difference_in_changes_between_members_as_percent_of_their_mean_size": 16.0}, "RPBE-D3 against r²SCAN+rVV10": {"on_each_member's_sign": {"agree": 3, "disagree": 0}, "on_each_pair's_order": {"agree": 2, "disagree": 0, "too_close_to_tell": 1}, "mean_difference": 0.12, "mean_absolute_difference_as_percent_of_the_mean_size": 15.7, "mean_absolute_difference_in_changes_between_members_as_percent_of_their_mean_size": 16.0}, "HSE06-D3 against r²SCAN+rVV10": {"on_each_member's_sign": {"agree": 3, "disagree": 0}, "on_each_pair's_order": {"agree": 2, "disagree": 0, "too_close_to_tell": 1}, "mean_difference": -0.00667, "mean_absolute_difference_as_percent_of_the_mean_size": 1.7, "mean_absolute_difference_in_changes_between_members_as_percent_of_their_mean_size": 12.0}, "ωB97M-V against r²SCAN+rVV10": {"on_each_member's_sign": {"agree": 3, "disagree": 0}, "on_each_pair's_order": {"agree": 2, "disagree": 0, "too_close_to_tell": 1}, "mean_difference": 0.0133, "mean_absolute_difference_as_percent_of_the_mean_size": 2.6, "mean_absolute_difference_in_changes_between_members_as_percent_of_their_mean_size": 24.0}}}]}